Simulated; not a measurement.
{"series": "Bi clusters on bare monoclinic HfO₂(-111)", "what_changes": "the number of atoms", "about": "These values are gathered from the members' own records, and the series may have further members that aren't given here. A pair of members is compared in the methods that have both. The methods disagree on it if two put it in opposite orders, each by more than any stated margin, and it's otherwise too close to tell if one is within that margin. Signs are counted likewise. A percentage is null where the mean size is within the margin. Agreement between methods doesn't show that they're right.", "quantities": [{"quantity": "heaped less flat, for the whole cluster (positive if flat is lower), in eV", "methods_and_checks": ["Slab DFT in our DFT code, on the lowest flat and heaped clusters that a search with learned potentials and DFT found. Each semilocal method relaxed those, and any hybrid's or VASP's values are single points. A positive binding is a gain. One that breaks or much stretches a bond of the slab counts as reacted, and is used only where no other was found, or where most clusters react. A cluster is heaped if an atom sits on top of others, or stands over 1.2 Å above one and clearly further from the slab, so an upright one counts. Any other is called flat, and can be tilted, puckered or even three-dimensional. Either may be a saddle. This method missed our own marks against measurements. In r²SCAN+rVV10, dimers' binding on metals had a median error of 47% (0.09 eV; always guessing the measured median gives 34%), too strong in 6 of 14, with the right sign in 10 of 11 changes over 0.1 eV. Lone atoms' binding, nearly all on metals, had a median error of 26% (0.53 eV; always guessing the measured median gives 15%), too strong in 21 of 26, with the right sign in 48 of 62 changes over 0.1 eV. Whether the flat cluster of six is the lower gave the observed wetting in 50 of 59 pairs, and wrongly said 'wets' in 9 and 'does not wet' in 0, while guessing that metals alone are wetted gets 50. No nitride, silica or passivated face was among these. The search can miss a form's lowest cluster, and the slab, its mesh or a sheet's cell can be too small. A search of twice the effort from another seed, on 25 random pairs whose surface mostly stays intact, ended over 0.1 eV lower for 8 of 129 structures and as much higher for 1 (by at most 1.2 eV, or 11% of that one's binding against free atoms). It found 6 forms that the first hadn't, and missed 3. With a denser mesh (and a metal one layer thicker) or a wider sheet, the binding per atom of 12 clusters of four against free atoms moved by at most 0.09 eV (2%). Heaped less flat moved by at most 0.11 eV (10% of its mean size), but for one case whose new search missed the lowest heap, by 2.0 eV."], "members": [{"member": "2 atoms", "note": "In PBEsol its lone adatom is another, from a wider search.", "r²SCAN+rVV10": 0.84, "PBEsol": 0.71, "HSE06+D3(BJ)": 0.95}, {"member": "3 atoms", "note": "In PBEsol its lone adatom is another, from a wider search.", "r²SCAN+rVV10": 1.3, "PBEsol": 1.3, "rev-vdW-DF2": 1.22}, {"member": "4 atoms", "note": "In PBEsol its lone adatom is another, from a wider search.", "r²SCAN+rVV10": -0.78, "PBEsol": -0.92, "rev-vdW-DF2": -0.81, "HSE06+D3(BJ)": -0.68}, {"member": "5 atoms", "note": "In PBEsol its lone adatom is another, from a wider search.", "r²SCAN+rVV10": -0.39, "PBEsol": -0.65, "rev-vdW-DF2": -0.46}, {"member": "6 atoms", "note": "Its flat form's atoms differ in height by 0.9 Å, so that form isn't a level layer. In PBEsol its lone adatom is another, from a wider search.", "r²SCAN+rVV10": -1.26, "PBEsol": -1.27, "rev-vdW-DF2": -1.28, "HSE06+D3(BJ)": -1.13}], "agreement": {"margin": 0.05, "all methods": {"on_each_member's_sign": {"agree": 5, "disagree": 0}, "on_each_pair's_order": {"agree": 10, "disagree": 0}}, "PBEsol against r²SCAN+rVV10": {"on_each_member's_sign": {"agree": 5, "disagree": 0}, "on_each_pair's_order": {"agree": 10, "disagree": 0}, "mean_difference": -0.108, "mean_absolute_difference_as_percent_of_the_mean_size": 11.8, "mean_absolute_difference_in_changes_between_members_as_percent_of_their_mean_size": 9.6}, "rev-vdW-DF2 against r²SCAN+rVV10": {"on_each_member's_sign": {"agree": 4, "disagree": 0}, "on_each_pair's_order": {"agree": 6, "disagree": 0}, "mean_difference": -0.05, "mean_absolute_difference_as_percent_of_the_mean_size": 5.4, "mean_absolute_difference_in_changes_between_members_as_percent_of_their_mean_size": 2.7}, "HSE06+D3(BJ) against r²SCAN+rVV10": {"on_each_member's_sign": {"agree": 3, "disagree": 0}, "on_each_pair's_order": {"agree": 3, "disagree": 0}, "mean_difference": 0.113, "mean_absolute_difference_as_percent_of_the_mean_size": 11.8, "mean_absolute_difference_in_changes_between_members_as_percent_of_their_mean_size": 1.4}}}, {"quantity": "binding of the last atom, against a lone adatom, in eV", "methods_and_checks": ["Slab DFT in our DFT code, on the lowest flat and heaped clusters that a search with learned potentials and DFT found. Each semilocal method relaxed those, and any hybrid's or VASP's values are single points. A positive binding is a gain. One that breaks or much stretches a bond of the slab counts as reacted, and is used only where no other was found, or where most clusters react. A cluster is heaped if an atom sits on top of others, or stands over 1.2 Å above one and clearly further from the slab, so an upright one counts. Any other is called flat, and can be tilted, puckered or even three-dimensional. Either may be a saddle. This method missed our own marks against measurements. In r²SCAN+rVV10, dimers' binding on metals had a median error of 47% (0.09 eV; always guessing the measured median gives 34%), too strong in 6 of 14, with the right sign in 10 of 11 changes over 0.1 eV. Lone atoms' binding, nearly all on metals, had a median error of 26% (0.53 eV; always guessing the measured median gives 15%), too strong in 21 of 26, with the right sign in 48 of 62 changes over 0.1 eV. Whether the flat cluster of six is the lower gave the observed wetting in 50 of 59 pairs, and wrongly said 'wets' in 9 and 'does not wet' in 0, while guessing that metals alone are wetted gets 50. No nitride, silica or passivated face was among these. The search can miss a form's lowest cluster, and the slab, its mesh or a sheet's cell can be too small. A search of twice the effort from another seed, on 25 random pairs whose surface mostly stays intact, ended over 0.1 eV lower for 8 of 129 structures and as much higher for 1 (by at most 1.2 eV, or 11% of that one's binding against free atoms). It found 6 forms that the first hadn't, and missed 3. With a denser mesh (and a metal one layer thicker) or a wider sheet, the binding per atom of 12 clusters of four against free atoms moved by at most 0.09 eV (2%). Heaped less flat moved by at most 0.11 eV (10% of its mean size), but for one case whose new search missed the lowest heap, by 2.0 eV."], "members": [{"member": "2 atoms", "note": "In PBEsol its lone adatom is another, from a wider search.", "r²SCAN+rVV10": 1.71, "PBEsol": 1.91, "rev-vdW-DF2": 1.94, "HSE06+D3(BJ)": 1.71}, {"member": "3 atoms", "note": "In PBEsol its lone adatom is another, from a wider search.", "r²SCAN+rVV10": 1.72, "PBEsol": 1.79, "rev-vdW-DF2": 1.72}, {"member": "4 atoms", "note": "In PBEsol its lone adatom is another, from a wider search.", "r²SCAN+rVV10": 1.84, "PBEsol": 2.25, "rev-vdW-DF2": 2.05}, {"member": "5 atoms", "note": "In PBEsol its lone adatom is another, from a wider search.", "r²SCAN+rVV10": 0.77, "PBEsol": 0.92, "rev-vdW-DF2": 0.88}, {"member": "6 atoms", "note": "Its flat form's atoms differ in height by 0.9 Å, so that form isn't a level layer. In PBEsol its lone adatom is another, from a wider search.", "r²SCAN+rVV10": 1.66, "PBEsol": 1.71, "rev-vdW-DF2": 1.73}], "agreement": {"margin": 0.05, "all methods": {"on_each_member's_sign": {"agree": 5, "disagree": 0}, "on_each_pair's_order": {"agree": 7, "disagree": 0, "too_close_to_tell": 3}}, "PBEsol against r²SCAN+rVV10": {"on_each_member's_sign": {"agree": 5, "disagree": 0}, "on_each_pair's_order": {"agree": 8, "disagree": 0, "too_close_to_tell": 2}, "mean_difference": 0.176, "mean_absolute_difference_as_percent_of_the_mean_size": 11.4, "mean_absolute_difference_in_changes_between_members_as_percent_of_their_mean_size": 38.6}, "rev-vdW-DF2 against r²SCAN+rVV10": {"on_each_member's_sign": {"agree": 5, "disagree": 0}, "on_each_pair's_order": {"agree": 7, "disagree": 0, "too_close_to_tell": 3}, "mean_difference": 0.124, "mean_absolute_difference_as_percent_of_the_mean_size": 8.1, "mean_absolute_difference_in_changes_between_members_as_percent_of_their_mean_size": 27.3}}}]}